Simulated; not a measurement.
{"reaction": "Ru(C2H5)Cp(CO)2 + O → Ru(C2H4)Cp(CO)2 + OH", "what": "Abstraction in the gas: O takes H from C.", "abbreviations": {"Cp": "cyclopentadienyl, C5H5"}, "about": "One reaction of two uncharged molecules in the gas. The first is a precursor for atomic layer or chemical vapour deposition, a fragment of one or the product of its earlier exchanges, and the other a co-reactant, etchant, by-product or radical that it may meet. Such reactions run where doses overlap, and are only analogues of those on a surface. The reaction was listed by rule, so the same pair may react faster in another way, and its molecules may never have been made. Each is taken as a monomer, though some, such as BH3 and many of Al's, dimerise. Formulas show which atoms are joined, and no multiple bonds.", "method": {"program": "PySCF 2.15.1, in Gaussian basis sets with density fitting. Elements beyond Kr have scalar-relativistic core potentials, and lighter ones no relativity.", "search": "The learned potential OrbMol-v2 searched each molecule's shapes, conformers and spins. It sought the path from random guesses with the bonds half made, and by drawing the free molecules together, and followed each saddle down on both sides. Isomers of one complex are taken to interconvert freely.", "structures": "The lowest few forms of each molecule and the lowest path's saddles were relaxed in ωB97X-D3(BJ), in def2-TZVP with def2-SVP on C and H. So were that path's intermediates, and the reactants' complex and the deepest one where the potential binds them by over 34 kJ/mol, in one whole spin. That functional also gave the harmonic vibrations (by finite differences), the dipoles, the Mayer bond orders and the Hirshfeld charges, whose free atoms are spherical, spin-restricted Hartree–Fock ones.", "energies": "Single points on those structures in def2-TZVPD, with no counterpoise correction. ωB97M-V is the main method, and each molecule has the spin that is lowest in it. Open shells are unrestricted, and so is a singlet saddle, pair's complex or molecule with a partly filled d shell, where ωB97X-D3(BJ) finds that lower. Those states were tested for stability only in that functional, from which the others start. The d⁰ molecules of Cr, Ru and Os were tested too, unless a doubt says otherwise, but are taken as open shells only where all four functionals prefer that by 8 kJ/mol or more, since exact exchange favours it. Other singlet molecules are restricted and untested. r²SCAN has no exact exchange, and usually puts barriers too low. Spin–orbit coupling is left out, but for the levels of free O, OH and halogen atoms, which are from separate first-order PBE0 runs in our DFT code.", "thermal_terms": "Ideal gases at 1 bar, of rigid rotors with unscaled harmonic vibrations, each in one conformer. The entropy of modes under about 100 cm⁻¹ is damped by Grimme's formula. All the methods share these terms.", "rates": "Transition-state theory from the free reactants over each saddle, with Eckart's tunnelling. That is in series with their meeting, as hard spheres 5 Å across, and with the products' parting, by detailed balance with such a meeting (or for a single product, with its falling apart at kT/h). They're forward rates, in the limit of high pressure, with any complex in a steady state. An error of 10 kJ/mol changes one eightfold at 300 °C. The shared entropies' error can be tenfold too, and isn't in the spread."}, "known_errors": ["Against measurements on small molecules, ωB97M-V missed three of our five marks. Its reaction enthalpies are off by 7 kJ/mol on average (8%) in 27 cases with no transition metal, which passed, and by 20 (24%) in 14 with one, which missed. Its 16 rates of abstraction are off threefold on average, which passed. Its 12 other rates are off twentyfold, and their changes between like cases by 106%, which missed. The worst are its only two of transition metals: Ti(NMe2)4 with NH3 is ten million times too slow, for no known reason, and Fe(CO)4 with H2, which changes spin, 20,000 times too fast. Its 20 activation energies are off by 7 kJ/mol (42%), which missed. In that order CCSD(T), which lacks that Ti case, is off by 6%, 16%, elevenfold, eightfold and 21%. Four more cases have no calculated rate. Nearly all the rates are of silanes and germanes, and none is of Mo, W, Ru, Rh or Ir, nor of an exchange between centres, a silylation, an addition to an oxo or a transfer of O.", "In 47 random cases with a rate, most of them small, a separate search from other random starts gave one over ten times higher in 1 (2%), by 300,000 times, and over ten times lower in 2.", "DFT refines only the potential's lowest saddle for a stage, unless that fails. "], "molecules": {"Ru(C2H5)Cp(CO)2": {"spin": "singlet", "reacting_bonds": ["C–H 1.10 Å, order 0.97"], "charges_e": ["Ru +0.33", "C -0.14"], "dipole_D": 2.94, "symmetry_number": 1}, "O": {"spin": "triplet", "dipole_D": 0.0, "symmetry_number": 1}, "Ru(C2H4)Cp(CO)2": {"spin": "doublet", "charges_e": ["Ru +0.32"], "dipole_D": 2.75, "symmetry_number": 1}, "OH": {"spin": "doublet", "reacting_bonds": ["O–H 0.98 Å, order 0.99"], "charges_e": ["O -0.17"], "dipole_D": 1.75, "symmetry_number": 1}}, "reaction_enthalpy_at_298_K_kJ_mol": {"ωB97M-V": -46.9, "PW6B95-D3(BJ)": -54.2, "PBE0-D3(BJ)": -55.2, "r²SCAN-D4": -75.4, "range": "28.5 kJ/mol, 49% of their mean size", "signs": "agree"}, "of_which_zero_point_kJ_mol": -16.9, "reaction_entropy_at_298_K_J_mol_K": 35.3, "ωB97M-V_reaction_free_energy_at_1_bar_kJ_mol": {"100 °C": -60.1, "200 °C": -64.0, "300 °C": -68.0, "400 °C": -72.2}, "paths": [{"whole_spin": "triplet", "tries": 224, "path": "The lowest found. A lower one may exist.", "stages": [{"saddle_between": "the reactants' complex and the products' complex, by descents in DFT", "imaginary_mode_cm-1": "927i", "enthalpy_over_the_free_reactants_at_298_K_kJ_mol": {"ωB97M-V": 1.9, "PW6B95-D3(BJ)": -9.8, "PBE0-D3(BJ)": -14.7, "r²SCAN-D4": -37.4, "range": "39.3 kJ/mol, 246% of their mean size", "signs": "too near zero to tell"}, "of_which_zero_point_kJ_mol": -14.7, "entropy_at_298_K_J_mol_K": -123.3, "parting": ["C–H 1.23 Å, order 0.67"], "forming": ["O–H 1.32 Å, order 0.38"], "charge_on_the_first_reactants_atoms_e": 0.14, "spin_on_them": 0.51, "structure_Å": "Ru 0.00 0.00 0.00; C 2.00 0.23 -0.73; H 2.17 -0.63 -1.41; H 2.10 1.14 -1.35; C 3.05 0.23 0.34; H 3.97 0.80 0.12; H 2.65 0.82 1.34; H 3.30 -0.76 0.75; C 0.61 -1.96 0.95; H 1.60 -2.39 0.82; C 0.22 -1.05 1.98; H 0.85 -0.69 2.79; C -1.17 -0.73 1.77; H -1.77 -0.07 2.40; C -1.62 -1.43 0.63; H -2.63 -1.41 0.22; C -0.51 -2.19 0.10; H -0.53 -2.85 -0.76; C -0.57 0.37 -1.74; O -0.93 0.57 -2.81; C 0.02 1.83 0.41; O 0.00 2.95 0.64; O 2.17 1.33 2.46"}], "lowest_complexes_found": [{"what": "the products' complex", "enthalpy_over_the_free_reactants_at_298_K_kJ_mol": {"ωB97M-V": -144.7, "PW6B95-D3(BJ)": -146.4, "PBE0-D3(BJ)": -147.1, "r²SCAN-D4": -189.0, "range": "44.3 kJ/mol, 28% of their mean size", "signs": "agree"}, "entropy_at_298_K_J_mol_K": -106.5, "parting": ["C–H 3.58 Å, order 0.00"], "forming": ["O–H 0.96 Å, order 0.97"], "other_bonds_between_the_two": ["Ru–O 2.02 Å, order 0.76"], "charge_on_the_first_reactants_atoms_e": 0.43, "spin_on_them": 1.92}, {"what": "the reactants' complex", "enthalpy_over_the_free_reactants_at_298_K_kJ_mol": {"ωB97M-V": -33.5, "PW6B95-D3(BJ)": -40.6, "PBE0-D3(BJ)": -34.2, "r²SCAN-D4": -56.9, "range": "23.4 kJ/mol, 57% of their mean size", "signs": "agree"}, "entropy_at_298_K_J_mol_K": -114.3, "parting": ["C–H 1.10 Å, order 0.97"], "forming": ["O–H 5.28 Å, order 0.00"], "other_bonds_between_the_two": ["Ru–O 2.52 Å, order 0.44"], "charge_on_the_first_reactants_atoms_e": 0.23, "spin_on_them": 0.46}]}], "rates": {"°C": [100, 200, 300, 400], "log10_rate_constant_cm3_per_molecule_and_s": {"ωB97M-V": [-13.0, -12.9, -12.7, -12.6], "PW6B95-D3(BJ)": [-11.5, -11.7, -11.7, -11.8], "PBE0-D3(BJ)": [-10.8, -11.1, -11.3, -11.4], "r²SCAN-D4": [-9.3, -9.3, -9.5, -9.7], "range": [3.7, 3.6, 3.2, 2.9]}, "ωB97M-V_log10_chance_per_collision": [-3.8, -3.7, -3.6, -3.5], "ωB97M-V_limited_at_300_°C_by": "a saddle", "ωB97M-V_tunnelling_factor_at_the_highest_saddle": [1.4, 1.3, 1.2, 1.1]}, "run_times": ["search over shapes, conformers and spins, with the learned potential OrbMol-v2, 3 runs (2 to 22 atoms): 9 to 219 s each on 4 vCPUs (AMD EPYC, Intel Xeon).", "ωB97X-D3(BJ) relaxations and vibrations, and single points in four functionals, in PySCF, 2 runs (21 to 22 atoms): 4,046 to 11,334 s each on 8 vCPUs (AMD EPYC, Intel Xeon).", "ωB97X-D3(BJ) relaxations and vibrations, and single points in four functionals, in PySCF, 2 runs (1 to 2 atoms): 5 to 7 s each on 4 vCPUs (AMD EPYC).", "search for a reaction's path, with the learned potential OrbMol-v2, 2 runs (23 atoms): 971 to 1,189 s each on 16 vCPUs (AMD EPYC).", "ωB97X-D3(BJ) saddle search and vibrations, and single points in four functionals, in PySCF (23 atoms): 9,856 s on 16 vCPUs (Intel Xeon).", "ωB97X-D3(BJ) relaxation of a complex, its vibrations, and single points in four functionals, in PySCF, 2 runs (23 atoms): 4,234 to 7,172 s each on 16 vCPUs (AMD EPYC)."]}